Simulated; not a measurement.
{"formula": "CaIr2In5", "space_group": "Immm", "property": "plasma frequency and Fermi velocity", "method": {"name": "r²SCAN", "program": "The DFT code and BoltzTraP2 26.3.1", "known_error": "In our tests on 28 metals, its plasma frequencies missed the measured ones by 13% in the median and were mostly too high, most of all in the magnets Fe and FeSn, at 1.7 and 2.6 times the measured."}, "notes": ["BoltzTraP2 interpolated the bands from 524 irreducible k-points. The sums over the Fermi surface are at 300 K, without spin–orbit coupling. The plasma frequency is Drude's, unscreened. All electrons are taken to have one mean free path λ, which isn't calculated. Correlations that make electrons heavier are left out."], "values": {"plasma_frequency_eV": 4.12, "rms_fermi_velocity_1e5_m_per_s": 5.97, "resistivity_times_mean_free_path_1e-16_ohm_m2": 18.2, "lowest_plasma_frequency_eV": 3.73, "highest_plasma_frequency_eV": 4.71, "resistivity_times_mean_free_path_along_best_axis_1e-16_ohm_m2": 14.1, "resistivity_times_mean_free_path_along_worst_axis_1e-16_ohm_m2": 22.2}, "structure": {"cell": {"a": 4.1, "b": 8.085, "c": 10.927}, "sites": [["Ca", "2a", 0, 0, 0], ["Ir", "4j", 0.5, 0, 0.2604], ["In", "2d", 0.5, 0, 0.5], ["In", "8l", 0, 0.2045, 0.3498]], "relaxed_in": "r²SCAN", "starting_structure": "a guess, made by putting other elements into a known structure and scaling its cell"}, "ground_state": {"method": "r²SCAN", "program": "dft", "energy_above_hull_meV_per_atom": 75, "magnetic_order": "none"}, "notes_on_the_results": {"notes": ["The plasma frequency is 4.71 eV along a, 3.84 along b and 3.73 along c, with a root mean square of 4.12. On their own k-mesh, these sums have 0.41 states per eV and atom at the Fermi level.", "The resistivity times λ is 14.1 × 10⁻¹⁶ Ω m² along a, 20.3 along c and 22.2 along b, with a harmonic mean of 18.2."]}, "run_times": {"this_property": ["r²SCAN single point with band energies (8 atoms, 288 k-points, bands at 78 k-points): 18 s on 4 vCPUs (AMD EPYC).", "r²SCAN single point with band energies, 4 runs (8 atoms, 288 k-points): from 12 s (bands at 192 k-points) to 23 s (bands at 524 k-points) on 16 vCPUs (AMD EPYC), summing to 68 s.", "BoltzTraP2, band interpolation and Boltzmann transport, 3 runs (8 atoms, 5 bands): from 6 s (78 irreducible k-points) to 8 s (524 irreducible k-points) on 4 vCPUs (AMD EPYC), summing to 20 s.", "Together these used 21 vCPU-minutes."]}}